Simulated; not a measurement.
{"series": "Wet etching by F⁻, with 1 further water molecule: Si(SiH₃)–SiH₃, with OH or F on the centre", "what_changes": "the number of F groups on the centre", "about": "These values are gathered from the members' own records, and the series may have further members that aren't given here. A pair of members is compared in the methods that have both. The methods disagree on it if two put it in opposite orders, each by more than any stated margin, and it's otherwise too close to tell if one is within that margin. Signs are counted likewise. A percentage is null where the mean size is within the margin. Agreement between methods doesn't show that they're right.", "quantities": [{"quantity": "the free-energy barrier at 25 °C, in kJ/mol, as the largest rise from the separate reactants, their complex or an intermediate", "methods_and_checks": ["Each cluster is a free molecule, whose name gives the bond that breaks after a dash, or as atoms 1 and 2 of its SMILES, and one step's rate isn't a film's etch rate. The functionals' values are def2-TZVPD single points by PySCF 2.15.1, in SMD water unless another continuum is named, on B3LYP-D4's structures, which a learned potential proposed, and with B3LYP-D4's vibrations. Any CCSD(T) is Psi4 1.11's DLPNO, with MP2's correction to the basis limit and ωB97M-V's solvation. The separate reactants are the cluster alone, and the etchant with its waters, each at 1 mol/L but for water, which is pure. Every method's barrier is along the path whose top is the lowest found by ωB97M-V, though it may start from a minimum beside that path, and every method's highest free energy is on that same path, which needn't be the lowest by the other methods. These calculations missed their check against measurements. ωB97M-V's barriers are 13 kJ/mol (17%) off on average for molecules in water, and order 49 of 53 clearly different pairs rightly, but its differences are about as far off as the measured ones are large. Against films' etch rates it's 27 kJ/mol (30%) off for Si, Ge and their compounds, and 44 (54%) too low for metals' oxides. It orders only 24 of 35 clear pairs of films rightly, and wrongly makes nitride faster than silica in dilute HF, and Ge slower than Si in H₂O₂.", "The continuum alone hydrates a small ion too weakly, so with few waters the separate reactants lie too high, by tens of kJ/mol where there are none, and the levels above them are too low. The barrier can still be much higher, with so little water to carry a proton or hydrate the group that leaves."], "members": [{"member": "Si(SiH₃)(OH)₂–SiH₃", "note": "Associative.", "ωB97M-V": 15.7, "PBE0-D3(BJ)": 28.4, "r²SCAN-D4": 24.3, "LC-ωPBE-D3(BJ)": 27.0, "CCSD(T)": 21.6, "ωB97M-V in C-PCM": 18.4}, {"member": "Si(SiH₃)F₂–SiH₃", "note": "Associative. Its record lists a doubt.", "ωB97M-V": 62.8, "PBE0-D3(BJ)": 67.7, "r²SCAN-D4": 64.8, "LC-ωPBE-D3(BJ)": 82.9, "CCSD(T)": 62.1, "ωB97M-V in C-PCM": 61.2}], "agreement": {"margin": 4.0, "all methods": {"on_each_member's_sign": {"agree": 2, "disagree": 0}, "on_each_pair's_order": {"agree": 1, "disagree": 0}}, "PBE0-D3(BJ) against ωB97M-V": {"on_each_member's_sign": {"agree": 2, "disagree": 0}, "on_each_pair's_order": {"agree": 1, "disagree": 0}, "mean_difference": 8.8, "mean_absolute_difference_as_percent_of_the_mean_size": 22.4, "mean_absolute_difference_in_changes_between_members_as_percent_of_their_mean_size": 16.6}, "r²SCAN-D4 against ωB97M-V": {"on_each_member's_sign": {"agree": 2, "disagree": 0}, "on_each_pair's_order": {"agree": 1, "disagree": 0}, "mean_difference": 5.3, "mean_absolute_difference_as_percent_of_the_mean_size": 13.5, "mean_absolute_difference_in_changes_between_members_as_percent_of_their_mean_size": 14.0}, "LC-ωPBE-D3(BJ) against ωB97M-V": {"on_each_member's_sign": {"agree": 2, "disagree": 0}, "on_each_pair's_order": {"agree": 1, "disagree": 0}, "mean_difference": 15.7, "mean_absolute_difference_as_percent_of_the_mean_size": 40.0, "mean_absolute_difference_in_changes_between_members_as_percent_of_their_mean_size": 18.7}, "CCSD(T) against ωB97M-V": {"on_each_member's_sign": {"agree": 2, "disagree": 0}, "on_each_pair's_order": {"agree": 1, "disagree": 0}, "mean_difference": 2.6, "mean_absolute_difference_as_percent_of_the_mean_size": 8.4, "mean_absolute_difference_in_changes_between_members_as_percent_of_their_mean_size": 14.0}, "ωB97M-V in C-PCM against ωB97M-V": {"on_each_member's_sign": {"agree": 2, "disagree": 0}, "on_each_pair's_order": {"agree": 1, "disagree": 0}, "mean_difference": 0.55, "mean_absolute_difference_as_percent_of_the_mean_size": 5.5, "mean_absolute_difference_in_changes_between_members_as_percent_of_their_mean_size": 9.1}}}, {"quantity": "the path's highest free energy above the separate reactants at 25 °C, in kJ/mol", "methods_and_checks": ["Each cluster is a free molecule, whose name gives the bond that breaks after a dash, or as atoms 1 and 2 of its SMILES, and one step's rate isn't a film's etch rate. The functionals' values are def2-TZVPD single points by PySCF 2.15.1, in SMD water unless another continuum is named, on B3LYP-D4's structures, which a learned potential proposed, and with B3LYP-D4's vibrations. Any CCSD(T) is Psi4 1.11's DLPNO, with MP2's correction to the basis limit and ωB97M-V's solvation. The separate reactants are the cluster alone, and the etchant with its waters, each at 1 mol/L but for water, which is pure. Every method's barrier is along the path whose top is the lowest found by ωB97M-V, though it may start from a minimum beside that path, and every method's highest free energy is on that same path, which needn't be the lowest by the other methods. These calculations missed their check against measurements. ωB97M-V's barriers are 13 kJ/mol (17%) off on average for molecules in water, and order 49 of 53 clearly different pairs rightly, but its differences are about as far off as the measured ones are large. Against films' etch rates it's 27 kJ/mol (30%) off for Si, Ge and their compounds, and 44 (54%) too low for metals' oxides. It orders only 24 of 35 clear pairs of films rightly, and wrongly makes nitride faster than silica in dilute HF, and Ge slower than Si in H₂O₂.", "The continuum alone hydrates a small ion too weakly, so with few waters the separate reactants lie too high, by tens of kJ/mol where there are none, and the levels above them are too low. The barrier can still be much higher, with so little water to carry a proton or hydrate the group that leaves."], "members": [{"member": "Si(SiH₃)(OH)₂–SiH₃", "ωB97M-V": 2.2, "PBE0-D3(BJ)": 10.6, "r²SCAN-D4": 0.3, "LC-ωPBE-D3(BJ)": 17.1, "CCSD(T)": 8.6, "ωB97M-V in C-PCM": 1.0}, {"member": "Si(SiH₃)F₂–SiH₃", "ωB97M-V": 27.7, "PBE0-D3(BJ)": 29.2, "r²SCAN-D4": 25.9, "LC-ωPBE-D3(BJ)": 34.9, "CCSD(T)": 28.5, "ωB97M-V in C-PCM": 30.2}], "agreement": {"margin": 4.0, "all methods": {"on_each_member's_sign": {"agree": 1, "disagree": 0, "too_close_to_tell": 1}, "on_each_pair's_order": {"agree": 1, "disagree": 0}}, "PBE0-D3(BJ) against ωB97M-V": {"on_each_member's_sign": {"agree": 1, "disagree": 0, "too_close_to_tell": 1}, "on_each_pair's_order": {"agree": 1, "disagree": 0}, "mean_difference": 4.95, "mean_absolute_difference_as_percent_of_the_mean_size": 33.1, "mean_absolute_difference_in_changes_between_members_as_percent_of_their_mean_size": 27.1}, "r²SCAN-D4 against ωB97M-V": {"on_each_member's_sign": {"agree": 1, "disagree": 0, "too_close_to_tell": 1}, "on_each_pair's_order": {"agree": 1, "disagree": 0}, "mean_difference": -1.85, "mean_absolute_difference_as_percent_of_the_mean_size": 12.4, "mean_absolute_difference_in_changes_between_members_as_percent_of_their_mean_size": 0.4}, "LC-ωPBE-D3(BJ) against ωB97M-V": {"on_each_member's_sign": {"agree": 1, "disagree": 0, "too_close_to_tell": 1}, "on_each_pair's_order": {"agree": 1, "disagree": 0}, "mean_difference": 11.1, "mean_absolute_difference_as_percent_of_the_mean_size": 73.9, "mean_absolute_difference_in_changes_between_members_as_percent_of_their_mean_size": 30.2}, "CCSD(T) against ωB97M-V": {"on_each_member's_sign": {"agree": 1, "disagree": 0, "too_close_to_tell": 1}, "on_each_pair's_order": {"agree": 1, "disagree": 0}, "mean_difference": 3.6, "mean_absolute_difference_as_percent_of_the_mean_size": 24.1, "mean_absolute_difference_in_changes_between_members_as_percent_of_their_mean_size": 22.0}, "ωB97M-V in C-PCM against ωB97M-V": {"on_each_member's_sign": {"agree": 1, "disagree": 0, "too_close_to_tell": 1}, "on_each_pair's_order": {"agree": 1, "disagree": 0}, "mean_difference": 0.65, "mean_absolute_difference_as_percent_of_the_mean_size": 12.4, "mean_absolute_difference_in_changes_between_members_as_percent_of_their_mean_size": 14.5}}}]}